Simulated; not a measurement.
{"property": "ideal tensile strength", "host": "NbAl3", "host_structure": "D0₂₂", "load": "tension along [1 1 0]", "series": ["Ideal strengths of D0₂₂ NbAl3", "The ideal strength of D0₂₂ crystals in tension along [1 1 0]"], "definition": "The crystal is stretched along [1 1 0], which is z, with its atoms and the other five stresses relaxed. The x axis is along [0 0 1]. The ideal strength is the first peak of the true stress against the engineering strain, along a path that keeps the cell's periodicity and the symmetry that the load leaves. It is an upper bound for a crystal with no defects, and real ones usually fail far below it.", "method": "r²SCAN, PBEsol and RPBE each relaxed the crystal and followed its own path, in VASP 6.6.1 (a patched build), in a cell of 4 atoms with 3,087 k-points and Methfessel–Paxton smearing of 0.2 eV. All values are from plane waves to 600 eV and the PAW datasets Nb_sv_GW and Al. Stresses were corrected for the basis's Pulay stress. An optimiser of ours relaxed whatever the load's symmetry leaves free, until what was left should change the stress by about 1% or 0.02 GPa, though a point, even the peak, can be some 6% high where the crystal is about to give way. The highest point was then nudged, within that symmetry, and relaxed again more tightly. A fall of under 2% or 0.12 GPa isn't counted as a peak. The peak is the highest calculated point, so its strain can be off by half a step, and its stress can be about 2% low. The runs had no spin, and at the highest stress a start from parallel moments found no lower state. r²SCAN's path was tested near its highest stress, and further back if it was unstable there. The test took the phonons by finite displacements (Phonopy), at the 8 wavevectors of a supercell of 32 atoms with 128 k-points, and long waves in every direction from the elastic constants under that stress. It misses instabilities at other wavevectors, and any that has healed by that strain. Wavevectors are in the conventional cell's reciprocal vectors. There is no spin–orbit coupling, zero-point motion or temperature.", "known_errors": "On the cases calculated so far, the main method missed its check against published measurements, most of them taken from abstracts or at second hand: the limit in tension should be at least the strength of the best whiskers, nanowires and sheets, and was 2.4 times that at the median of 31 axes. But it was over 10% below in 5, mostly fcc metals along [1 1 0], whose measurements are themselves doubtful. Over all, the order was right in 84% of the pairs whose measurements differ by over 30%. In a sample of cases, a finer k-mesh with less smearing moved most peaks by under 1%, but several metals' by up to 7%. Where a curve pauses, the mesh can also decide whether that pause counts as the first peak, and so change the value severalfold. Single points in a second code, our DFT code, on the same structures gave most peak stresses within 2%, and all over 1 GPa within 6%. A metal's first slope is less certain than its peak. ", "peak_stress_GPa": {"r2SCAN": 27.1, "PBEsol": 25.8, "RPBE": 23.2}, "agreement": "The methods span 3.9 GPa, or 15% of their mean size.", "strain_at_the_peak_percent": {"r2SCAN": 20.0, "PBEsol": 20.0, "RPBE": 20.0}, "how_the_path_ends": {"r2SCAN, PBEsol and RPBE": "The stress passes through a smooth peak."}, "earlier_instability": "In r²SCAN no tested phonon or long wave is clearly unstable at a strain of 17.5%, where the stress is 98% of its highest.", "peak_stress_over_modulus_under_this_load_r2SCAN": 0.084, "unstrained_crystal": {"space_group": "I4/mmm (139)", "conventional_cell_to_which_the_indices_refer": {"r2SCAN": {"a_ang": 3.832, "c_ang": 8.572}, "PBEsol": {"a_ang": 3.825, "c_ang": 8.571}, "RPBE": {"a_ang": 3.874, "c_ang": 8.68}}, "modulus_under_this_load_from_the_elastic_constants_r2SCAN_GPa": 322, "the_same_from_a_parabola_through_the_path's_first_three_points_r2SCAN_GPa": 320, "structure_r2SCAN": {"cell_ang": [[4.286, -2.71, 0.0], [4.286, 2.71, 0.0], [-4.286, 0.0, 2.71]], "atoms_ang": ["Nb 0.000 0.000 0.000", "Al 4.286 0.000 0.000", "Al 2.143 -1.355 1.355", "Al 2.143 1.355 1.355"]}}, "path_r2SCAN": {"columns": ["strain_percent", "stress_GPa", "energy_meV_per_atom", "volume_change_percent", "strain_along_x_percent", "strain_along_y_percent", "the_Nb–Al_bond_that_stretches_most_ang"], "rows": ["0.0 | 0.01 | 0.0 | 0.0 | 0.0 | 0.0 | 2.71", "1.0 | 3.09 | 1.6 | 0.7 | -0.2 | -0.1 | 2.737", "2.5 | 7.25 | 9.2 | 1.9 | -0.4 | -0.2 | 2.777", "5.0 | 13.0 | 34.2 | 3.8 | -0.8 | -0.4 | 2.845", "7.5 | 17.6 | 71.5 | 5.6 | -1.2 | -0.5 | 2.913", "10.0 | 21.1 | 118.2 | 7.4 | -1.7 | -0.7 | 2.981", "12.5 | 23.7 | 171.9 | 9.2 | -2.1 | -0.9 | 3.048", "15.0 | 25.5 | 230.6 | 10.9 | -2.6 | -1.0 | 3.116", "17.5 | 26.7 | 292.4 | 12.5 | -3.2 | -1.1 | 3.184", "20.0 | 27.1 | 355.6 | 14.0 | -3.9 | -1.2 | 3.252", "22.5 | 26.7 | 418.1 | 15.3 | -4.6 | -1.3 | 3.319", "25.0 | 24.2 | 476.7 | 15.4 | -6.6 | -1.2 | 3.387"]}, "tests_of_stability_r2SCAN": {"columns": ["strain_percent", "lowest_phonon", "stiffness_of_the_softest_long_wave_GPa"], "rows": ["17.5 | 0.93 THz at q = (0.5, -0.5, 0) | 20.8"]}, "path_PBEsol_strain_percent_and_stress_GPa": "0.0 0.0; 1.0 2.99; 2.5 7.0; 5.0 12.6; 7.5 16.9; 10.0 20.3; 12.5 22.7; 15.0 24.5; 17.5 25.5; 20.0 25.8; 22.5 25.0", "path_RPBE_strain_percent_and_stress_GPa": "0.0 0.0; 1.0 2.73; 2.5 6.38; 5.0 11.4; 7.5 15.4; 10.0 18.4; 12.5 20.6; 15.0 22.1; 17.5 23.0; 20.0 23.2; 22.5 22.5", "at_the_highest_stress_r2SCAN": {"space_group": "Fmmm (69)", "stresses_xx_yy_zz_yz_xz_xy_GPa_tension_positive": [0.0, 0.0, 27.1, 0.0, 0.0, 0.0], "bonds_in_the_cell_with_their_lengths_unstrained_and_here_ang": ["2 Nb–Al: 2.71 to 3.25", "2 Al–Al: 2.71 to 3.25", "8 Nb–Al: 2.87 to 2.95", "8 Al–Al: 2.87 to 2.95", "2 Nb–Al: 2.71 to 2.68", "2 Al–Al: 2.71 to 2.68"], "structure": {"cell_ang": [[4.119, -2.677, 0.0], [4.119, 2.677, 0.0], [-4.119, 0.0, 3.252]], "atoms_ang": ["Nb 0.000 0.000 0.000", "Al 4.119 0.000 0.000", "Al 2.060 -1.339 1.626", "Al 2.060 1.339 1.626"]}}, "run_times": ["r²SCAN relaxation of the crystal, in VASP (4 atoms): 722 s on 16 vCPUs (Intel Xeon).", "r²SCAN relaxations along the path, in VASP, 3 runs (4 atoms): 663 to 1,602 s each on 16 vCPUs (AMD EPYC).", "r²SCAN single point at the peak, and a trial of moments, in VASP (4 atoms): 758 s on 16 vCPUs (AMD EPYC).", "r²SCAN phonons and stiffness of the unstrained crystal, in VASP (32 atoms): 5,126 s on 32 vCPUs (AMD EPYC).", "r²SCAN phonons and stiffness of the strained crystal, in VASP (32 atoms): 7,381 s on 32 vCPUs (AMD EPYC).", "PBEsol relaxation of the crystal, in VASP (4 atoms): 96 s on 16 vCPUs (AMD EPYC).", "PBEsol relaxations along the path, in VASP (4 atoms): 608 s on 16 vCPUs (AMD EPYC).", "RPBE relaxation of the crystal, in VASP (4 atoms): 73 s on 16 vCPUs (AMD EPYC).", "RPBE relaxations along the path, in VASP (4 atoms): 803 s on 16 vCPUs (AMD EPYC)."]}